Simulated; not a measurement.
{"formula": "Hf5S8", "space_group": "R-3m", "property": "Bader charges", "method": {"name": "r²SCAN, with Bader's analysis of the density", "program": "our DFT code", "known_error": "In our tests on over 100 crystals, our DFT code's and VASP's mean charges of an element differed by 0.01 e in the median, and by about 0.3 e at most, in perchlorates, where our DFT code's match a calculation with all the electrons."}, "notes": ["Sites are numbered by element in the order of the structure's list, and are given only where an element's atoms differ by 0.05 e or more.", "A Bader charge is not an oxidation state: in a salt it's usually smaller, and in an alloy it also counts how the atoms share the space.", "Our own script averages the atoms' charges, and gives any maximum of the density on a bond between two like atoms of a non-metal or metalloid to those atoms.", "Electrons between the atoms, as in an electride, count as an atom's unless the density has a maximum there.", "The values leave out spin–orbit coupling."], "caution": "The crystal's structure or ground state is in some doubt; see the notes after the results.", "values": {"mean_charges_e": {"Hf": 2.04, "S": -1.27}, "charges_of_unlike_sites_e": {"Hf1": 2.02, "Hf2": 2.0, "Hf3": 2.06, "S1": -1.17, "S2": -1.31}, "mean_basin_volumes_Å3": {"Hf": 12.6, "S": 25.2}}, "structure": {"cell": {"a": 7.187, "c": 17.764}, "sites": [["Hf", "3a", 0, 0, 0], ["Hf", "3b", 0, 0, 0.5], ["Hf", "9d", 0.5, 0, 0.5], ["S", "6c", 0, 0, 0.2479], ["S", "18h", 0.1647, 0.8353, 0.5855]], "relaxed_in": "r²SCAN", "starting_structure": "a guess, made by putting other elements into another crystal's structure, and relaxing or resizing it with learned potentials"}, "ground_state": {"method": "r²SCAN", "program": "our DFT code", "energy_above_hull_meV_per_atom": 0, "magnetic_order": "none"}, "notes_on_the_results": {"notes": ["The remaining notes are on the crystal's structure and ground state.", "Learned potentials relaxed some other structures of this formula and put them higher, and DFT didn't calculate them, so one may still be lower."]}, "run_times": {"this_property": ["Our DFT code, r²SCAN single point with Bader charges (13 atoms, 7×7×7 k-mesh): 36 s on 4 vCPUs (AMD EPYC)."]}}